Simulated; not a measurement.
{"formula": "Ca3(SeO3)2I2", "space_group": "C2/c", "property": "Bader charges", "method": {"name": "r²SCAN, with Bader's analysis of the density", "program": "our DFT code", "known_error": "In our tests on over 100 crystals, our DFT code's and VASP's mean charges of an element differed by 0.01 e in the median, and by about 0.3 e at most, in perchlorates, where our DFT code's match a calculation with all the electrons."}, "notes": ["A Bader charge is not an oxidation state: in a salt it's usually smaller, and in an alloy it also counts how the atoms share the space.", "Our own script averages the atoms' charges, and gives any maximum of the density on a bond between two like atoms of a non-metal or metalloid to those atoms.", "The values leave out spin–orbit coupling.", "The remaining notes are on the crystal's structure and ground state.", "The gap in r²SCAN is typically 20 to 30% too narrow, by our tests.", "With spin–orbit coupling a gap in r²SCAN is usually too narrow, so it needn't be nearer the real one than the gap without."], "caution": "The crystal's structure or ground state is in some doubt; see the notes after the results.", "structure": {"cell": {"a": 12.612, "b": 5.514, "c": 14.44, "beta": 94.48}, "sites": [["Ca", "4e", 0, 0.0788, 0.25], ["Ca", "8f", 0.2133, 0.481, 0.837], ["Se", "8f", 0.0927, 0.4791, 0.6302], ["I", "8f", 0.1456, 0.0088, 0.9479], ["O", "8f", 0.0321, 0.4578, 0.3463], ["O", "8f", 0.13, 0.2336, 0.6999], ["O", "8f", 0.1548, 0.2941, 0.1991]], "relaxed_in": "r²SCAN", "starting_structure": "a guess, made by putting other elements into another crystal's structure, and relaxing or resizing it with learned potentials"}, "values": {"mean_charges_e": {"Ca": 1.63, "Se": 2.03, "I": -0.74, "O": -1.25}, "mean_basin_volumes_Å3": {"Ca": 12.8, "Se": 16.2, "I": 45.2, "O": 14.8}}, "ground_state": {"method": "r²SCAN", "program": "our DFT code", "energy_above_hull_meV_per_atom": 0, "magnetic_order": "none"}, "notes_on_the_results": {"notes": ["The remaining notes are on the crystal's structure and ground state.", "The ground state's band edges weren't searched for again with spin–orbit coupling, so its gap with that may be too wide."]}, "run_times": {"this_property": ["Our DFT code, r²SCAN single point with Bader charges (26 atoms, 80 k-points): 20 s on 16 vCPUs (Intel Xeon)."]}}